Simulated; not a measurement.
{"property": "cleavage", "host": "La2O3", "host_structure": "A-type", "plane": "(1 0 -1 0)", "series": ["The cleavage of A-type La2O3", "The cleavage of A-type crystals on (1 0 -1 0)"], "definition": "The work of separation is the energy to part the crystal at a cut, per unit area, and so is the sum of the two new faces' energies. The rigid one moves the two sides apart with no atom relaxed, and the traction is its slope with the opening. The cut is the one with the lowest relaxed work that was found in the plane's own cell, and the lowest work also counts any wider cell that was searched. Griffith's toughness is the stress intensity at which a sharp mode-I crack on this plane releases the lowest work, by anisotropic elasticity in plane strain. It is given as a range over the directions of the crack's front. It leaves out lattice trapping and plastic flow, so a ductile metal's real toughness is far higher. The z axis is the plane's normal, so a slab's upper face is (1 0 -1 0).", "method": "r²SCAN in VASP 6.6.1 (a patched build), on 25 atoms that are 17.0 Å thick, in a cell of 3.93 × 6.12 Å, with about 12.5 Å of vacuum once they're apart. The learned potential PET-MAD ranked 9 cuts of the plane's own cell, and searched the lowest for other forms, in 114 relaxations from shakes and bursts of heat. It searched 3 doubled cells and the 2×2 one likewise, for reconstructions and stepped cuts, in 5130 more. r²SCAN then relaxed the starts that are listed, and every value and structure here is DFT's. No atom was added or removed, and a reconstruction of a longer period would be missed. Forms in which N or O pairs as in a molecule were left out, where there was any other. Proposed forms in which a layer peels off were left out, since in a metastable crystal they begin another phase. So were clean faces on which the search's heat or hard shakes had put an atom on another element's site, or sunk one metal below another, which takes diffusion. The slab's middle, with 5 of its atoms, was held as in the crystal. The rest was relaxed on 8 k-points, and the energy is on 20 k-points, with Gaussian smearing of 0.07 eV and, where its faces differ, a dipole correction. A relaxation had that only if the slab has a gap and its two vacuum levels differ by over 1 eV. The closed cell has the same points in the plane, and its cut was opened by lengthening its third vector. All values are from plane waves to 600 eV and the PAW datasets La_GW and O_GW_new. Stresses were corrected for the basis's Pulay stress. Moments, parallel on each face, were tried on the atoms that lose bonds, in the rigid cut and in any low slab with a gap under 0.6 eV. A magnetic state is given if it's over 4 meV lower, so where moments are just setting in, a traction can be too high by a few per cent of the peak. PBEsol and r²SCAN+rVV10 repeated the key energies, and the traction at r²SCAN's peak, as single points on its structures, strained to their own lattices, but for r²SCAN+rVV10, which is on r²SCAN's. HSE06 repeated the relaxed work on the unstrained structures and 8 k-points, with r²SCAN's change to the finer mesh added. The other functionals had the starting moments of r²SCAN's magnetic states, and tried no others. Bader's charges are from critic2. Neighbours are listed out to 2.88 Å, or to 1.22 times the nearest one's distance if that is more, and gaps are those on the k-mesh. There is no spin–orbit coupling, zero-point motion or temperature.", "known_errors": "On the cases calculated so far, the main method missed its check against published measurements, most of them taken from abstracts or at second hand: Griffith's toughness was off by 31% (0.18 MPa√m) at the median of 37 measured planes of brittle crystals, and too low in 25, and the order was right in 92% of the pairs whose measurements differ by over 30%. The plane of lowest toughness was one that is seen to cleave most readily in 36 of 47 crystals. In a sample of planes, a finer k-mesh or a thicker slab moved the work by under 1%, but by 3% where a face reconstructs deeply. Single points in a second code, our DFT code, on the same structures gave most works within 2%, and all within about 4%. With dispersion a slab still attracts its images: twice the vacuum raised such functionals' works by up to 0.013 J/m², which is 3% of a layered crystal's. A harder search of the wider cells was then added wherever a wider form competes, except in metallic elements, but such a plane may have a still lower one. The traction is that of the cut of the lowest rigid work, and on the learned potential another cut's peak is over 10% lower in 4% of planes.", "doubts": ["Some of these results are doubtful; see the notes after them."], "rigid_work_of_separation_J_per_m2": {"r2SCAN": 4.41, "PBEsol": 4.28, "r2SCAN+rVV10": 4.85}, "relaxed_work_of_separation_J_per_m2": {"r2SCAN": 2.84, "PBEsol": 2.78, "r2SCAN+rVV10": 3.27, "HSE06": 2.63}, "relaxed_work_of_separation_in_a_wider_cell_J_per_m2": {"r2SCAN": 2.15, "PBEsol": 2.09, "r2SCAN+rVV10": 2.52, "HSE06": 1.92}, "agreement_on_the_lowest_work": "The methods span 0.6 J/m², or 28% of their mean size.", "peak_traction_GPa": {"r2SCAN": 26.1, "PBEsol": 26.0, "r2SCAN+rVV10": 27.2}, "agreement_on_the_traction": "The methods span 1.2 GPa, or 5% of their mean size.", "opening_at_the_peak_r2SCAN_ang": 0.66, "Griffith_toughness_r2SCAN_MPa_sqrt_m": [0.489, 0.577], "stiffness_along_the_normal_r2SCAN_GPa": 212, "cut": {"bonds_broken_in_the_cell": "2 La–O of 2.36 Å, 2 La–O of 2.45 Å, 2 La–O of 2.73 Å", "outermost_atoms": "1 O on both faces", "shape": "the sides interlock by 1.14 Å", "bonds_broken_per_nm2": 24.9, "rigid_work_per_broken_bond_r2SCAN_eV": 1.11}, "perfect_crystal_r2SCAN": {"space_group": "P-3m1 (164)", "conventional_cell_to_which_the_indices_refer": {"a_ang": 3.933, "c_ang": 6.125, "gamma": 120.0}, "gap_eV": 4.23, "atoms": [{"element": "La", "neighbours_ang": "3 O at 2.365, 1 O at 2.449, 3 O at 2.726", "bader_charge_e": 2.08}, {"element": "O", "neighbours_ang": "3 La at 2.365, 1 La at 2.449", "bader_charge_e": -1.37}, {"element": "O", "neighbours_ang": "6 La at 2.726, 6 O at 3.139", "bader_charge_e": -1.44}]}, "rigid_opening_r2SCAN": {"columns": ["opening_ang", "energy_J_per_m2", "traction_GPa", "gap_eV"], "rows": ["0 | 0.0 | 0.01 | 4.29", "0.15 | 0.108 | 13.2 | 4.04", "0.3 | 0.369 | 20.8 | 3.73", "0.45 | 0.713 | 24.5 | 3.41", "0.6 | 1.094 | 26.0 | 3.09", "0.66 | 1.25 | 26.1 | 2.97", "0.8 | 1.612 | 25.5 | 2.71", "1.05 | 2.221 | 23.0 | 2.31", "1.4 | 2.944 | 18.1 | 1.88", "1.9 | 3.665 | 10.9 | 1.36", "2.6 | 4.158 | 4.13 | 1.16", "3.6 | 4.368 | 0.95 | 1.29", "apart | 4.412 | – | 1.36"]}, "starts_on_the_coarser_mesh_r2SCAN": [{"start": "the rigid cut", "cut": {"bonds_broken_in_the_cell": "2 La–O of 2.36 Å, 2 La–O of 2.45 Å, 4 La–O of 2.73 Å", "outermost_atoms": "1 La on both faces", "shape": "the sides interlock by 1.14 Å"}, "work_J_per_m2": 3.01, "ended": "with atoms on other sites"}, {"start": "the rigid cut", "work_J_per_m2": 2.85}, {"start": "another start's end, with its atoms renumbered", "work_J_per_m2": 3.01}, {"start": "the rigid cut", "cut": {"bonds_broken_in_the_cell": "4 La–O of 2.36 Å, 2 La–O of 2.73 Å", "outermost_atoms": "1 La + 1 O on both faces", "gap_between_its_atomic_planes_ang": 1.14}, "work_J_per_m2": 3.12}, {"start": "the rigid cut", "cut": {"bonds_broken_in_the_cell": "2 La–O of 2.36 Å, 3 La–O of 2.73 Å", "outermost_atoms": "1 La + 1 O on the upper face and 1 O on the lower", "gap_between_its_atomic_planes_ang": 1.14}, "work_J_per_m2": 3.84}, {"start": "the potential's lowest", "work_J_per_m2": 2.84, "ended": "as the one given"}, {"start": "the potential's lowest", "cut": {"bonds_broken_in_the_cell": "4 La–O of 2.36 Å, 2 La–O of 2.73 Å", "outermost_atoms": "1 La + 1 O on both faces", "gap_between_its_atomic_planes_ang": 1.14}, "work_J_per_m2": 3.02}, {"start": "the potential's lowest", "work_J_per_m2": 2.84}, {"start": "a shake of the best", "work_J_per_m2": 2.84}, {"start": "the potential's lowest", "cells": 2, "cut": "another, which is stepped", "work_J_per_m2": 2.15, "ended": "as the one given"}, {"start": "the potential's lowest", "cells": 4, "cut": "another, which is stepped", "work_J_per_m2": 2.22, "ended": "before it had converged"}, {"start": "a shake of the best", "cells": 2, "cut": "another, which is stepped", "work_J_per_m2": 2.15}], "relaxed_slab_r2SCAN": {"slab_gap_eV": 3.33, "ionisation_energy_of_the_highest_filled_level_which_may_be_a_surface_state_eV": 5.07, "outermost_atoms_of_either_face": [{"element": "O", "depth_ang": 0.0, "moved_outwards_ang": -0.54, "moved_sideways_ang": 0.27, "neighbours_ang": "1 La at 2.169, 1 La at 2.259", "bader_charge_e": -1.35}, {"element": "La", "depth_ang": 0.56, "moved_outwards_ang": 0.04, "moved_sideways_ang": 0.34, "neighbours_ang": "1 O at 2.169, 1 O at 2.259, 1 O at 2.351, 1 O at 2.625", "bader_charge_e": 2.03}, {"element": "O", "depth_ang": 2.06, "moved_outwards_ang": -0.33, "moved_sideways_ang": 0.16, "neighbours_ang": "1 La at 2.472, 1 La at 2.493, 2 La at 2.622, 1 O at 2.912", "bader_charge_e": -1.42}], "structure": {"cell_ang": [[3.933, 0.0, 0.0], [0.0, 6.125, 0.0], [0.0, 0.0, 30.7]], "atoms_ang": ["La 1.981 -1.464 9.733", "O -0.264 -3.883 6.788", "La 1.652 -4.733 7.348", "O 3.937 -2.218 10.858", "O 4.043 -0.112 8.849", "La 3.935 -1.521 13.061", "O 1.919 -3.857 9.514", "La 3.900 -4.592 10.716", "O 5.899 -2.168 14.198", "O 5.903 -0.057 11.813", "La 5.899 -1.509 16.468", "O 3.932 -4.000 13.067", "La 5.899 -4.617 14.198", "O 7.866 -2.126 17.599", "O 7.866 0.000 15.333", "La 7.898 -1.533 19.950", "O 5.899 -3.957 16.468", "La 7.864 -4.604 17.605", "O 9.880 -2.269 21.152", "O 9.829 0.057 18.853", "La 10.147 -1.392 23.317", "O 7.861 -3.907 19.808", "La 9.817 -4.661 20.933", "O 12.063 -2.242 23.877", "O 11.689 0.112 21.817"]}}, "slab_in_the_wider_cell_r2SCAN": {"cell": "6.12 × 7.87 Å", "sort": "a stepped cut, which shares the atoms otherwise between the sides", "slab_gap_eV": 3.63, "ionisation_energy_of_the_highest_filled_level_which_may_be_a_surface_state_eV": 4.79, "outermost_atoms_of_either_face": [{"element": "O", "depth_ang": 0.0, "neighbours_ang": "2 La at 2.281, 1 La at 2.470, 1 O at 2.743", "bader_charge_e": -1.36}, {"element": "La", "depth_ang": 0.66, "neighbours_ang": "2 O at 2.282, 2 O at 2.302, 1 O at 2.754", "bader_charge_e": 2.03}, {"element": "O", "depth_ang": 0.75, "neighbours_ang": "1 La at 2.283, 1 La at 2.305, 1 La at 2.436, 1 O at 2.829", "bader_charge_e": -1.37}, {"element": "O", "depth_ang": 1.32, "neighbours_ang": "2 La at 2.299, 1 La at 2.430, 1 La at 2.692, 2 O at 2.862", "bader_charge_e": -1.39}, {"element": "La", "depth_ang": 1.68, "neighbours_ang": "2 O at 2.283, 1 O at 2.313, 1 O at 2.430, 2 O at 2.837", "bader_charge_e": 2.05}], "structure": {"cell_ang": [[0.0, 6.125, 0.0], [-7.866, 0.0, 0.0], [0.0, 0.0, 29.5]], "atoms_ang": ["La 1.963 -4.638 8.530", "O 1.964 -2.275 8.687", "La 5.896 -4.775 8.483", "O 5.896 -1.052 8.119", "O 1.963 -0.281 6.804", "O 8.001 -0.045 9.779", "La 0.180 -1.539 7.466", "O -0.114 -3.824 7.553", "La 3.746 -1.539 7.465", "O 4.041 -3.824 7.553", "La 3.935 -4.587 11.910", "O 4.013 -2.168 11.948", "La 7.861 -4.587 11.910", "O 7.783 -2.168 11.947", "O 3.795 -0.045 9.780", "O 9.833 0.000 13.062", "La 1.965 -1.477 10.889", "O 1.965 -3.938 10.900", "La 5.898 -1.454 10.781", "O 5.898 -3.863 10.609", "La 5.900 -4.617 15.333", "O 5.900 -2.168 15.333", "La 9.833 -4.617 15.333", "O 9.833 -2.168 15.333", "O 5.900 0.000 13.062", "O 11.800 0.000 16.468", "La 3.933 -1.509 14.198", "O 3.933 -3.957 14.198", "La 7.867 -1.509 14.198", "O 7.867 -3.957 14.198", "La 7.869 -4.648 18.642", "O 7.869 -2.187 18.631", "La 11.802 -4.672 18.750", "O 11.802 -2.262 18.922", "O 7.867 0.000 16.468", "O 13.905 0.044 19.751", "La 5.899 -1.538 17.621", "O 5.821 -3.957 17.583", "La 9.839 -1.538 17.621", "O 9.916 -3.957 17.584", "La 9.653 -4.586 22.065", "O 9.948 -2.301 21.978", "La 13.953 -4.586 22.065", "O 13.658 -2.301 21.978", "O 9.699 0.044 19.752", "O 15.736 0.280 22.727", "La 7.870 -1.487 21.001", "O 7.870 -3.851 20.844", "La 11.803 -1.351 21.048", "O 11.803 -5.074 21.412"]}}, "notes_on_the_results": {"doubts": ["A trial of moments didn't converge, so a lower magnetic state may have been missed.", "The narrow slab's relaxation reaches its held middle, whose bonds changed by up to 4.6% and whose forces reach 0.1 eV/Å. So a thicker slab may give a lower work.", "The wider slab's relaxation reaches its held middle, whose bonds changed by up to 6.3% and whose forces reach 0.4 eV/Å. So a thicker slab may give a lower work."]}, "run_times": ["r²SCAN relaxation of the crystal, in VASP (5 atoms): 415 s on 16 vCPUs (AMD EPYC).", "a search of cuts and their faces on the learned potential PET-MAD (25 atoms): 248 s on 16 vCPUs (AMD EPYC).", "r²SCAN relaxation of a slab, in VASP, 9 runs (25 atoms): 848 to 12,033 s each on 16 vCPUs (AMD EPYC).", "r²SCAN trial of moments, in VASP (25 atoms): 13,450 s on 16 vCPUs (AMD EPYC).", "r²SCAN relaxation of a slab, from a shake, in VASP (25 atoms): 3,550 s on 16 vCPUs (AMD EPYC).", "r²SCAN single point of a slab, in VASP, 6 runs (25 atoms): 811 to 9,774 s each on 16 vCPUs (AMD EPYC, Intel Xeon).", "a single point, in VASP, with no result: 7,612 s on 16 vCPUs (AMD EPYC).", "r²SCAN single point of the closed cell, in VASP, 2 runs (25 atoms): 326 to 596 s each on 16 vCPUs (AMD EPYC).", "r²SCAN single point of a partly opened cut, in VASP, 11 runs (25 atoms): 572 to 2,336 s each on 16 vCPUs (AMD EPYC, Intel Xeon).", "PBEsol relaxation of the crystal, in VASP (5 atoms): 121 s on 16 vCPUs (AMD EPYC).", "PBEsol single point of the closed cell, in VASP (25 atoms): 348 s on 16 vCPUs (AMD EPYC).", "PBEsol single point of a slab, in VASP, 2 runs (25 atoms): 861 to 1,049 s each on 16 vCPUs (AMD EPYC).", "PBEsol single point of a partly opened cut, in VASP (25 atoms): 528 s on 16 vCPUs (AMD EPYC).", "r²SCAN+rVV10 single point of the closed cell, in VASP (25 atoms): 458 s on 16 vCPUs (AMD EPYC).", "r²SCAN+rVV10 single point of a slab, in VASP, 2 runs (25 atoms): 1,536 to 2,599 s each on 16 vCPUs (AMD EPYC).", "r²SCAN+rVV10 single point of a partly opened cut, in VASP (25 atoms): 2,221 s on 16 vCPUs (AMD EPYC).", "HSE06 single point of the closed cell, in VASP (25 atoms): 4,843 s on 32 vCPUs (AMD EPYC).", "HSE06 single point of a slab, in VASP, 3 runs (25 to 50 atoms): 5,428 to 15,811 s each on 32 vCPUs (AMD EPYC, Intel Xeon).", "a search of faces in a wider cell on the learned potential PET-MAD, 8 runs (50 to 100 atoms): 1,056 to 12,940 s each on 16 vCPUs (AMD EPYC, Intel Xeon).", "r²SCAN relaxation of a slab, in VASP, 11 runs (50 to 100 atoms): 2,405 to 25,664 s each on 32 vCPUs (AMD EPYC, Intel Xeon).", "a relaxation, in VASP, with no result as it passed its time limit: 36,004 s on 32 vCPUs (AMD EPYC).", "r²SCAN relaxation of a slab, from a shake, in VASP (50 atoms): 8,217 s on 32 vCPUs (AMD EPYC).", "r²SCAN single point of a slab, in VASP, 4 runs (50 atoms): 1,653 to 10,221 s each on 32 vCPUs (AMD EPYC, Intel Xeon).", "PBEsol single point of a slab, in VASP, 2 runs (50 atoms): 3,559 to 5,350 s each on 32 vCPUs (Intel Xeon).", "r²SCAN+rVV10 single point of a slab, in VASP, 2 runs (50 atoms): 3,614 to 4,130 s each on 32 vCPUs (AMD EPYC).", "r²SCAN phonons and stiffness of the unstrained crystal, in VASP (20 atoms): 1,682 s on 32 vCPUs (AMD EPYC)."]}